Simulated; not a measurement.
{"material": "F-43m SiGe(110) on I4₁/amd TiO₂(112)", "family": "junctions of semiconductors and insulators", "design": {"substrate": "TiO2 I4_1/amd", "film": "SiGe", "fit": 1}, "method": "One abrupt interface between two stoichiometric slabs in vacuum, at 0 K, with the film strained to the substrate. Indices are on the axes of each space group's standard setting. Each crystal was relaxed beforehand in r²SCAN+rVV10 in VASP. The learned potential PET-MAD ranked its faces and endings, and with D3 chose the arrangement, and but for magnetic metals and some other magnets set the film's thinning and inner displacements and each slab's far face, which DFT holds as they are. r²SCAN+rVV10 in our DFT code (PAW, 480 eV, dipole correction) relaxed up to 6 Å on each side of the interface, and the same atoms of each slab alone, for up to three pairs of endings. The values are those of the pair with the highest work of separation less the cost of its two cuts, which is the potential's less what the bare slabs gain in DFT. Band edges are those of the unstrained bulk crystals in HSE06, plus any spin–orbit shift from r²SCAN in VASP, lined up by the atoms' potentials in each slab's middle, and followed to the interface along any field there.", "check_against_measurements": {"summary": "The valence offsets were compared with published measurements on 103 pairs, whatever face was measured, and the conduction offsets on 40, many of them derived from measured gaps. They were 0.91 and 0.93 eV off (root mean square). Half of the valence offsets were within 0.38 eV, but 19 missed by over 1 eV, and the worst by 3.9 eV. Sorted afterwards, those with a face that is said to be made neutral by a partly filled plane, or with a warning of a field, did no better than predicting no change, and those with a gap of over 6 eV were about 1.2 eV off. The work and the dipole are unchecked. About a fifth of the library was added after this comparison: most of its magnets, ordered alloys and semimetals, every crystal of over 24 atoms, and those with Pr, Nd or a noble gas.", "properties": {"valence offset": {"bar": "missed, with a mean error in a change of 0.92 eV, against a bar of 0.35 and 1.76 for predicting no change", "least_change_taken_as_resolved": "0.95 eV"}, "conduction offset": {"bar": "missed, with a mean error in a change of 0.70 eV, against a bar of 0.35 and 1.42 for predicting no change", "least_change_taken_as_resolved": "0.95 eV"}}}, "known_limit": "Our DFT code often warns that a k-mesh, which is shifted off Γ, lacks the crystal's symmetry. For 107 bulk crystals with that warning, the HSE06 gaps were within 0.1 eV of VASP's. Its effect on the slabs is untested.", "warnings": ["Nothing tests how far the two crystals would react in time, or whether this interface could be grown. Other faces, endings or oxygen contents can give very different values."], "caution": "Some of these results are doubtful; see the notes after them.", "substrate": {"formula": "TiO2", "space_group": "I4_1/amd", "lattice_lengths_A": [3.785, 3.785, 9.516], "face": "(112)", "cells_in_the_ending": 1, "outer_planes_before_relaxing": "O₂, Ti₂ at 1.0 Å, O₂ at 1.9 Å, O₂ at 2.3 Å", "on_the_relaxed_bare_face": "each element's outermost atom lies at a depth of 0.0 Å for O and 1.0 Å for Ti", "hse06_gap_eV": 3.59, "r2scan_rvv10_gap_without_spin_orbit_coupling_eV": 2.48, "spin_orbit_coupling_included": false, "bare_ionisation_energy_eV": 8.77, "bare_electron_affinity_eV": 5.17}, "film": {"formula": "SiGe", "space_group": "F-43m", "lattice_lengths_A": [5.53, 5.53, 5.53], "face": "(110)", "cells_in_the_ending": 1, "outer_planes_before_relaxing": "SiGe, SiGe at 2.0 Å", "on_the_relaxed_bare_face": "each element's outermost atom lies at a depth of 0.0 Å for Ge and 0.8 Å for Si", "note": "The lattice lengths are the unstrained crystal's, and the bare levels the strained film's.", "hse06_gap_eV": 1.01, "r2scan_rvv10_gap_without_spin_orbit_coupling_eV": 0.72, "spin_orbit_coupling_included": true, "bare_ionisation_energy_eV": 5.15, "bare_electron_affinity_eV": 4.14}, "fit": "4 cells of SiGe(110) on 3 of TiO₂(112), with [001] along [11-1], in 87.7 Å² and 248 atoms; the film is strained by +2.7% and −1.3% in the plane and +0.0% along its normal", "values": {"valence_offset_eV": 3.31, "conduction_offset_eV": 0.72, "work_of_separation_J_per_m2": 1.19, "shortest_distance_across_A": 1.65, "interface_dipole_eV": -0.31, "alignment": "staggered (type II), with the lower conduction edge in TiO₂ and the higher valence edge in SiGe"}, "standard_errors": {"valence_offset_eV": 0.2, "conduction_offset_eV": 0.2, "interface_dipole_eV": 0.2}, "definitions": {"valence_offset_eV": "The film's valence edge less the substrate's.", "conduction_offset_eV": "The film's conduction edge less the substrate's.", "work_of_separation_J_per_m2": "The energy to part the interface into two relaxed slabs, with the film still strained.", "shortest_distance_across_A": "The shortest distance between an atom of the substrate and one of the film.", "interface_dipole_eV": "How far joining raises the film's levels against the substrate's, from where a common vacuum level puts them.", "standard_errors": "Rough allowances for tied endings, a field in a slab, charge in r²SCAN's bands or a semimetal's gap on the k-mesh. They aren't statistical, and leave out the method's own error."}, "search": ["the learned potential PET-MAD, with D3's dispersion, relaxed 32 placings, and has a work of separation of 1.22 J/m² for this one", "TiO₂ ends, before relaxing and in one cell of its face, in O₂, Ti₂ at 1.0 Å, O₂ at 1.9 Å, O₂ at 2.3 Å", "SiGe ends, before relaxing and in one cell of its face, in SiGe, SiGe at 2.0 Å", "the far face of SiGe, away from the interface, is capped with hydrogen, which the count of atoms includes"], "other_endings": [], "bonding": "shortest distance across 1.65 Å (Si–O, the film's atom first); contacts within 1.17 times their covalent radii and 0.7 Å of both atoms' shortest: Si–O 3.4 per nm² at 1.65–1.69 Å, Ge–O 2.3 per nm² at 1.91–1.92 Å, Ge–Ti 2.3 per nm² at 2.66–2.92 Å, Si–Ti 1.1 per nm² at 3.05 Å", "structure": {"cell_A": [[0.0, 5.459, 0.0], [-16.06, 0.0, 0.0], [0.0, 0.0, 56.0]], "symbols": "O O Ti Ti O O O O Ti Ti O O O O Ti Ti O O O O Ti Ti O O O O Ti Ti O O O O Ti Ti O O O O Ti Ti O O O O Ti Ti O O O O Ti Ti O O O O Ti Ti O O O O Ti Ti O O O O Ti Ti O O O O Ti Ti O O O O Ti Ti O O O O Ti Ti O O O O Ti Ti O O O O Ti Ti O O O O Ti Ti O O O O Ti Ti O O O O Ti Ti O O O O Ti Ti O O O O Ti Ti O O O O Ti Ti O O O O Ti Ti O O Ge Si Ge Si Ge Si Ge Si Ge Si Ge Si Ge Si Ge Si Ge Si Ge Si Ge Si Ge Si H H Ge Si Ge Si Ge Si Ge Si Ge Si Ge Si Ge Si Ge Si Ge Si Ge Si Ge Si Ge Si H H Ge Si Ge Si Ge Si Ge Si Ge Si Ge Si Ge Si Ge Si Ge Si Ge Si Ge Si Ge Si H H Ge Si Ge Si Ge Si Ge Si Ge Si Ge Si Ge Si Ge Si Ge Si Ge Si Ge Si Ge Si H H", "substrate_atoms": 144, "positions_from_the_learned_potential_A": [[-6.62, 4.95, 6.78], [-5.43, 2.22, 6.77], [-6.48, 1.0, 7.76], [-5.57, 3.73, 7.76], [-5.29, 0.15, 8.76], [-6.76, 2.88, 8.76], [-9.37, 3.52, 9.02], [-8.03, 0.79, 9.02], [-9.29, 5.18, 10.04], [-8.11, 2.45, 10.04], [-8.02, 4.19, 11.01], [-9.38, 1.46, 11.01], [-6.72, 2.12, 11.39], [-5.33, 4.85, 11.39], [-6.69, 3.83, 12.36], [-5.35, 1.1, 12.36], [-5.35, 2.83, 13.33], [-6.69, 0.1, 13.33], [-9.37, 0.79, 13.72], [-8.03, 3.52, 13.72], [-9.37, 2.52, 14.69], [-8.03, 5.25, 14.69], [-8.03, 1.52, 15.66], [-9.37, 4.25, 15.66], [-6.69, 4.94, 16.05], [-5.35, 2.21, 16.05], [-6.69, 1.21, 17.02], [-5.35, 3.94, 17.02], [-5.35, 0.21, 17.99], [-6.69, 2.94, 17.99], [-9.37, 3.62, 18.38], [-8.03, 0.9, 18.38], [-9.37, 5.35, 19.35], [-8.03, 2.62, 19.35], [-8.01, 4.35, 20.34], [-9.37, 1.64, 20.35], [-6.73, 2.24, 20.76], [-5.37, 4.97, 20.73], [-6.71, 3.99, 21.69], [-5.37, 1.24, 21.65], [-5.48, 2.9, 22.77], [-6.52, 0.18, 22.82], [-9.24, 1.09, 23.02], [-8.12, 3.81, 23.0], [-9.33, 2.8, 23.99], [-8.01, 0.17, 23.94], [-7.75, 1.73, 25.02], [-8.97, 4.5, 25.19], [-1.26, 4.95, 6.78], [-0.08, 2.22, 6.77], [-1.13, 1.0, 7.76], [-0.22, 3.73, 7.76], [-15.99, 0.15, 8.76], [-1.41, 2.88, 8.76], [-4.02, 3.52, 9.02], [-2.67, 0.79, 9.02], [-3.93, 5.18, 10.04], [-2.76, 2.45, 10.04], [-2.67, 4.19, 11.01], [-4.03, 1.46, 11.01], [-1.36, 2.12, 11.39], [-16.04, 4.85, 11.39], [-1.34, 3.83, 12.36], [-0.0, 1.1, 12.36], [-0.0, 2.83, 13.33], [-1.34, 0.1, 13.33], [-4.01, 0.79, 13.72], [-2.68, 3.52, 13.72], [-4.01, 2.52, 14.69], [-2.68, 5.25, 14.69], [-2.68, 1.52, 15.66], [-4.01, 4.25, 15.66], [-1.34, 4.94, 16.05], [-0.0, 2.21, 16.05], [-1.34, 1.21, 17.02], [0.0, 3.94, 17.02], [-0.0, 0.21, 17.99], [-1.34, 2.94, 17.99], [-4.01, 3.62, 18.38], [-2.68, 0.9, 18.38], [-4.01, 5.35, 19.35], [-2.68, 2.62, 19.35], [-2.66, 4.34, 20.35], [-4.06, 1.62, 20.33], [-1.38, 2.26, 20.77], [-16.05, 5.01, 20.77], [-1.28, 4.04, 21.68], [-0.04, 1.32, 21.72], [-0.06, 2.99, 22.72], [-1.33, 0.23, 22.82], [-3.94, 0.92, 22.96], [-2.7, 3.67, 23.05], [-3.95, 2.66, 23.79], [-2.72, 5.42, 24.08], [-3.02, 1.57, 25.16], [-4.28, 4.27, 24.98], [-11.97, 4.95, 6.78], [-10.78, 2.22, 6.77], [-11.83, 1.0, 7.76], [-10.92, 3.73, 7.76], [-10.64, 0.15, 8.76], [-12.11, 2.88, 8.76], [-14.73, 3.52, 9.02], [-13.38, 0.79, 9.02], [-14.64, 5.18, 10.04], [-13.47, 2.45, 10.04], [-13.37, 4.19, 11.01], [-14.73, 1.46, 11.01], [-12.07, 2.12, 11.39], [-10.68, 4.85, 11.39], [-12.04, 3.83, 12.36], [-10.71, 1.1, 12.36], [-10.71, 2.83, 13.33], [-12.04, 0.1, 13.33], [-14.72, 0.79, 13.72], [-13.38, 3.52, 13.72], [-14.72, 2.52, 14.69], [-13.38, 5.25, 14.69], [-13.38, 1.52, 15.66], [-14.72, 4.25, 15.66], [-12.04, 4.94, 16.05], [-10.71, 2.21, 16.05], [-12.04, 1.21, 17.02], [-10.71, 3.94, 17.02], [-10.71, 0.21, 17.99], [-12.04, 2.94, 17.99], [-14.72, 3.62, 18.38], [-13.38, 0.9, 18.38], [-14.72, 5.35, 19.35], [-13.38, 2.62, 19.35], [-13.3, 4.36, 20.26], [-14.73, 1.61, 20.38], [-12.07, 2.26, 20.79], [-10.7, 5.04, 20.7], [-12.06, 4.03, 21.68], [-10.68, 1.33, 21.64], [-10.76, 2.99, 22.79], [-11.7, 0.17, 22.78], [-14.82, 0.95, 23.16], [-13.57, 4.01, 22.83], [-14.5, 2.7, 23.86], [-13.2, 0.23, 23.87], [-12.94, 1.96, 24.37], [-13.14, 4.77, 25.39], [-8.96, 5.26, 47.98], [-10.97, 1.12, 47.99], [-6.96, 2.52, 46.05], [-8.97, 3.86, 46.06], [-8.97, 5.25, 44.1], [-6.96, 1.13, 44.1], [-6.96, 2.52, 42.15], [-8.97, 3.86, 42.15], [-8.97, 5.25, 40.19], [-6.96, 1.13, 40.19], [-6.96, 2.52, 38.24], [-8.97, 3.86, 38.24], [-8.97, 5.25, 36.28], [-6.96, 1.13, 36.28], [-6.96, 2.52, 34.33], [-8.97, 3.86, 34.33], [-8.97, 5.25, 32.37], [-6.96, 1.13, 32.37], [-6.95, 2.53, 30.42], [-8.98, 3.87, 30.42], [-8.99, 5.37, 28.56], [-6.92, 1.12, 28.47], [-7.05, 2.58, 26.59], [-9.1, 3.87, 26.75], [-8.96, 4.37, 49.23], [-10.96, 2.0, 49.19], [-12.98, 5.26, 47.98], [-14.99, 1.12, 47.99], [-10.97, 2.52, 46.05], [-12.98, 3.86, 46.06], [-12.98, 5.25, 44.1], [-10.98, 1.13, 44.1], [-10.98, 2.52, 42.15], [-12.99, 3.86, 42.15], [-12.99, 5.25, 40.19], [-10.98, 1.13, 40.19], [-10.98, 2.52, 38.24], [-12.99, 3.86, 38.24], [-12.99, 5.25, 36.28], [-10.98, 1.13, 36.28], [-10.98, 2.52, 34.33], [-12.99, 3.86, 34.33], [-12.99, 5.25, 32.37], [-10.98, 1.13, 32.37], [-11.0, 2.54, 30.41], [-13.01, 3.89, 30.42], [-12.98, 5.29, 28.5], [-11.0, 1.21, 28.41], [-10.96, 2.41, 26.34], [-13.0, 3.75, 26.69], [-12.98, 4.37, 49.23], [-14.98, 2.0, 49.19], [-0.93, 5.26, 47.98], [-2.94, 1.12, 47.99], [-14.99, 2.52, 46.05], [-0.94, 3.86, 46.06], [-0.94, 5.25, 44.1], [-14.99, 1.13, 44.1], [-14.99, 2.52, 42.15], [-0.94, 3.86, 42.15], [-0.94, 5.25, 40.19], [-14.99, 1.13, 40.19], [-14.99, 2.52, 38.24], [-0.94, 3.86, 38.24], [-0.94, 5.25, 36.28], [-14.99, 1.13, 36.28], [-14.99, 2.52, 34.33], [-0.94, 3.86, 34.33], [-0.94, 5.25, 32.37], [-14.99, 1.13, 32.37], [-14.99, 2.48, 30.38], [-0.91, 3.83, 30.42], [-0.91, 5.16, 28.45], [-15.03, 1.15, 28.36], [-15.13, 2.57, 26.42], [-1.02, 4.1, 26.29], [-0.93, 4.37, 49.23], [-2.94, 2.0, 49.19], [-4.95, 5.26, 47.98], [-6.96, 1.12, 47.99], [-2.94, 2.52, 46.05], [-4.95, 3.86, 46.06], [-4.95, 5.25, 44.1], [-2.95, 1.13, 44.1], [-2.95, 2.52, 42.15], [-4.96, 3.86, 42.15], [-4.96, 5.25, 40.19], [-2.95, 1.13, 40.19], [-2.95, 2.52, 38.24], [-4.96, 3.86, 38.24], [-4.96, 5.25, 36.28], [-2.95, 1.13, 36.28], [-2.95, 2.52, 34.33], [-4.96, 3.86, 34.33], [-4.96, 5.25, 32.37], [-2.95, 1.13, 32.37], [-2.94, 2.52, 30.44], [-4.95, 3.87, 30.4], [-4.95, 5.22, 28.41], [-2.89, 1.0, 28.6], [-2.76, 2.5, 26.8], [-4.81, 3.74, 26.5], [-4.95, 4.37, 49.23], [-6.95, 2.0, 49.19]], "relaxed_positions_A": [[-6.62, 4.95, 6.78], [-5.43, 2.22, 6.77], [-6.48, 1.0, 7.76], [-5.57, 3.73, 7.76], [-5.29, 0.15, 8.76], [-6.76, 2.88, 8.76], [-9.37, 3.52, 9.02], [-8.03, 0.79, 9.02], [-9.29, 5.18, 10.04], [-8.11, 2.45, 10.04], [-8.02, 4.19, 11.01], [-9.38, 1.46, 11.01], [-6.72, 2.12, 11.39], [-5.33, 4.85, 11.39], [-6.69, 3.83, 12.36], [-5.35, 1.1, 12.36], [-5.35, 2.83, 13.33], [-6.69, 0.1, 13.33], [-9.37, 0.79, 13.72], [-8.03, 3.52, 13.72], [-9.37, 2.52, 14.69], [-8.03, 5.25, 14.69], [-8.03, 1.52, 15.66], [-9.37, 4.25, 15.66], [-6.69, 4.94, 16.05], [-5.35, 2.21, 16.05], [-6.69, 1.21, 17.02], [-5.35, 3.94, 17.02], [-5.35, 0.21, 17.99], [-6.69, 2.94, 17.99], [-9.37, 3.62, 18.38], [-8.03, 0.9, 18.38], [-9.37, 5.35, 19.35], [-8.03, 2.62, 19.35], [-8.04, 4.35, 20.36], [-9.36, 1.63, 20.36], [-6.73, 2.27, 20.76], [-5.36, 5.0, 20.74], [-6.71, 4.0, 21.68], [-5.35, 1.27, 21.65], [-5.45, 2.94, 22.76], [-6.58, 0.23, 22.79], [-9.25, 1.11, 23.1], [-8.07, 3.79, 23.09], [-9.38, 2.82, 23.96], [-7.99, 0.16, 23.99], [-7.63, 1.58, 25.11], [-9.07, 4.49, 25.18], [-1.26, 4.95, 6.78], [-0.08, 2.22, 6.77], [-1.13, 1.0, 7.76], [-0.22, 3.73, 7.76], [-15.99, 0.15, 8.76], [-1.41, 2.88, 8.76], [-4.02, 3.52, 9.02], [-2.67, 0.79, 9.02], [-3.93, 5.18, 10.04], [-2.76, 2.45, 10.04], [-2.67, 4.19, 11.01], [-4.03, 1.46, 11.01], [-1.36, 2.12, 11.39], [-16.04, 4.85, 11.39], [-1.34, 3.83, 12.36], [0.0, 1.1, 12.36], [0.0, 2.83, 13.33], [-1.34, 0.1, 13.33], [-4.01, 0.79, 13.72], [-2.68, 3.52, 13.72], [-4.01, 2.52, 14.69], [-2.68, 5.25, 14.69], [-2.68, 1.52, 15.66], [-4.01, 4.25, 15.66], [-1.34, 4.94, 16.05], [0.0, 2.21, 16.05], [-1.34, 1.21, 17.02], [0.0, 3.94, 17.02], [0.0, 0.21, 17.99], [-1.34, 2.94, 17.99], [-4.01, 3.62, 18.38], [-2.68, 0.9, 18.38], [-4.01, 5.35, 19.35], [-2.68, 2.62, 19.35], [-2.67, 4.34, 20.37], [-4.03, 1.62, 20.34], [-1.36, 2.28, 20.76], [-16.05, 5.02, 20.78], [-1.29, 4.03, 21.68], [-0.03, 1.32, 21.71], [-0.06, 2.98, 22.74], [-1.32, 0.25, 22.83], [-3.98, 0.92, 23.03], [-2.69, 3.69, 23.09], [-3.95, 2.67, 23.83], [-2.67, 5.45, 24.09], [-2.95, 1.57, 25.17], [-4.32, 4.26, 25.0], [-11.97, 4.95, 6.78], [-10.78, 2.22, 6.77], [-11.83, 1.0, 7.76], [-10.92, 3.73, 7.76], [-10.64, 0.15, 8.76], [-12.11, 2.88, 8.76], [-14.73, 3.52, 9.02], [-13.38, 0.79, 9.02], [-14.64, 5.18, 10.04], [-13.47, 2.45, 10.04], [-13.37, 4.19, 11.01], [-14.73, 1.46, 11.01], [-12.07, 2.12, 11.39], [-10.68, 4.85, 11.39], [-12.04, 3.83, 12.36], [-10.71, 1.1, 12.36], [-10.71, 2.83, 13.33], [-12.04, 0.1, 13.33], [-14.72, 0.79, 13.72], [-13.38, 3.52, 13.72], [-14.72, 2.52, 14.69], [-13.38, 5.25, 14.69], [-13.38, 1.52, 15.66], [-14.72, 4.25, 15.66], [-12.04, 4.94, 16.05], [-10.71, 2.21, 16.05], [-12.04, 1.21, 17.02], [-10.71, 3.94, 17.02], [-10.71, 0.21, 17.99], [-12.04, 2.94, 17.99], [-14.72, 3.62, 18.38], [-13.38, 0.9, 18.38], [-14.72, 5.35, 19.35], [-13.38, 2.62, 19.35], [-13.32, 4.37, 20.27], [-14.72, 1.61, 20.39], [-12.05, 2.28, 20.79], [-10.7, 5.06, 20.71], [-12.07, 4.04, 21.66], [-10.67, 1.33, 21.64], [-10.77, 3.03, 22.79], [-11.74, 0.18, 22.78], [-14.79, 0.94, 23.16], [-13.56, 3.96, 22.85], [-14.5, 2.67, 23.87], [-13.21, 0.21, 23.88], [-12.95, 1.92, 24.45], [-13.22, 4.73, 25.39], [-8.95, 5.28, 48.0], [-10.96, 1.13, 48.02], [-6.94, 2.53, 46.08], [-8.95, 3.87, 46.08], [-8.95, 5.26, 44.13], [-6.95, 1.14, 44.13], [-6.95, 2.53, 42.17], [-8.96, 3.88, 42.17], [-8.96, 5.26, 40.22], [-6.95, 1.15, 40.22], [-6.95, 2.53, 38.26], [-8.96, 3.88, 38.26], [-8.96, 5.26, 36.31], [-6.95, 1.15, 36.31], [-6.95, 2.53, 34.35], [-8.96, 3.88, 34.35], [-8.96, 5.26, 32.4], [-6.95, 1.15, 32.4], [-6.94, 2.55, 30.45], [-8.97, 3.88, 30.44], [-8.96, 5.37, 28.57], [-6.92, 1.15, 28.51], [-7.05, 2.61, 26.62], [-9.09, 3.88, 26.77], [-8.95, 4.38, 49.25], [-10.95, 2.01, 49.22], [-12.96, 5.28, 48.0], [-14.97, 1.13, 48.02], [-10.96, 2.53, 46.08], [-12.97, 3.87, 46.08], [-12.97, 5.26, 44.13], [-10.96, 1.14, 44.13], [-10.97, 2.53, 42.17], [-12.97, 3.88, 42.17], [-12.97, 5.26, 40.22], [-10.97, 1.15, 40.22], [-10.97, 2.53, 38.26], [-12.97, 3.88, 38.26], [-12.97, 5.26, 36.31], [-10.97, 1.15, 36.31], [-10.97, 2.53, 34.35], [-12.97, 3.88, 34.35], [-12.97, 5.26, 32.4], [-10.97, 1.15, 32.4], [-10.99, 2.55, 30.42], [-13.0, 3.9, 30.45], [-12.98, 5.3, 28.51], [-10.98, 1.2, 28.44], [-10.96, 2.45, 26.4], [-13.03, 3.76, 26.72], [-12.97, 4.38, 49.25], [-14.97, 2.01, 49.22], [-0.92, 5.28, 48.0], [-2.93, 1.13, 48.02], [-14.97, 2.53, 46.08], [-0.92, 3.87, 46.08], [-0.92, 5.26, 44.13], [-14.98, 1.14, 44.13], [-14.98, 2.53, 42.17], [-0.93, 3.88, 42.17], [-0.93, 5.26, 40.22], [-14.98, 1.15, 40.22], [-14.98, 2.53, 38.26], [-0.93, 3.88, 38.26], [-0.93, 5.26, 36.31], [-14.98, 1.15, 36.31], [-14.98, 2.53, 34.35], [-0.93, 3.88, 34.35], [-0.93, 5.26, 32.4], [-14.98, 1.15, 32.4], [-14.98, 2.49, 30.4], [-0.9, 3.84, 30.45], [-0.91, 5.16, 28.47], [-15.04, 1.16, 28.39], [-15.16, 2.61, 26.45], [-1.05, 4.13, 26.3], [-0.92, 4.38, 49.25], [-2.92, 2.01, 49.22], [-4.93, 5.28, 48.0], [-6.94, 1.13, 48.02], [-2.93, 2.53, 46.08], [-4.94, 3.87, 46.08], [-4.94, 5.26, 44.13], [-2.93, 1.14, 44.13], [-2.94, 2.53, 42.17], [-4.94, 3.88, 42.17], [-4.94, 5.26, 40.22], [-2.94, 1.15, 40.22], [-2.94, 2.53, 38.26], [-4.94, 3.88, 38.26], [-4.94, 5.26, 36.31], [-2.94, 1.15, 36.31], [-2.94, 2.53, 34.35], [-4.94, 3.88, 34.35], [-4.94, 5.26, 32.4], [-2.94, 1.15, 32.4], [-2.94, 2.53, 30.47], [-4.94, 3.87, 30.43], [-4.95, 5.22, 28.44], [-2.89, 1.01, 28.62], [-2.76, 2.51, 26.84], [-4.81, 3.72, 26.53], [-4.94, 4.38, 49.25], [-6.94, 2.01, 49.22]], "largest_force_eV_per_A": 0.119}, "notes_on_the_results": {"warnings": ["The slab of TiO₂ carries a field, by which its levels are put 0.31 eV lower at the interface than in its middle. The values are less sure for that.", "Alone, the slab of SiGe has states deep in its gap, as a face that isn't fully reconstructed does. Its bare levels, the dipole and the work may therefore be far from a real surface's, and so may the line-up where the crystals hardly bond.", "In r²SCAN's narrower gaps the two crystals' bands overlap, so charge that passes between them may make the offsets too small.", "The joined cell has rearranged, moving an atom of O in TiO₂ by 1.6 Å, and another search could end elsewhere.", "The crystals have begun to react or mix, and the values include that. These atoms have lost at least half of their shortest bonds to their own crystal, and are bonded to the other: 1 O of TiO₂ (from Ti to Si)."]}, "run_times": ["structure search with the learned potential PET-MAD and D3 (248 atoms): 643 s on 16 vCPUs (AMD EPYC).", "r²SCAN+rVV10 potentials and edges of a bulk crystal in our DFT code, 2 runs (2 to 6 atoms): 3 to 7 s each on 16 vCPUs (AMD EPYC, Intel Xeon).", "HSE06 band edges of a bulk crystal in our DFT code, 2 runs (2 to 6 atoms): 4 to 8 s each on 16 vCPUs (AMD EPYC).", "r²SCAN+rVV10 relaxation of a slab in our DFT code, 3 runs (104 to 248 atoms): 102 to 1,447 s each on 16 vCPUs (AMD EPYC, Intel Xeon).", "r²SCAN+rVV10 single point of a slab in our DFT code, 3 runs (104 to 248 atoms): 59 to 377 s each on 16 vCPUs (Intel Xeon)."]}